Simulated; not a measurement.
{"property": "how strain changes a point defect's energies", "host": "4H-SiC", "formula": "SiC", "defect": "Cl on a site of C paired with an interstitial N", "symbol": "Cl_C–N_i", "method": "Plane-wave PAW DFT, in a supercell of 400 sites with one k-point at Γ, Gaussian smearing of 0.01 eV and no symmetry, at 0 K and without vibrations, dispersion or spin–orbit coupling. Each charge starts from its own lowest site, structure and spin, which a search of many sites, rebonded shapes and random moves had found in r²SCAN and HSE06, without strain and with an older build. HSE06 relaxed the atoms to 0.005 eV/Å without strain, and to 0.01 at each strain of the series. DD-r²SCAN and r²SCAN each moved the atoms again, without strain. Each method has its own lattice and elastic constants, and its cutoff's middle is 510 eV in HSE06, 570 eV in DD-r²SCAN and 570 eV in r²SCAN. DD-r²SCAN is a dielectric-dependent global hybrid on r²SCAN, whose 15.1% of exact exchange is the inverse of r²SCAN's optical permittivity. G₀W₀ gives only the slope of the host's gap, on r²SCAN's orbitals and lattice and among 6×6×2 k-points. Each relaxed cell was searched for lower electronic states, with an open shell's net spin held. A strained one starts from the unstrained structure and magnetic order, so another form may come lower under strain. Dipoles come from the stress less the perfect supercell's, averaged over the defect's own symmetry. Charged formation energies have Kumagai and Oba's correction, with r²SCAN's static permittivity and its slope in the strain. Their dipoles take the band edge's own slope, in place of the program's estimated offset.", "known_error": "Against measurements, and as a share of their mean size, HSE06 missed the volumes of 12 dopants in Si, Ge, GaAs and diamond by 20% on average, the pressure shifts of 16 levels in Si, Ge, GaAs and InP by 19%, and the traceless dipoles of 6 defects in Si and diamond by 26%, with every clear sign right. Most of those levels' shifts are largely the band's own. No other host was checked, and so no oxide or nitride.", "definitions": "Strain and stress are positive in tension. The conventional cell's a lies along x and its b in the plane of x and y, and tensors are listed as xx, yy, zz, yz, xz and xy. The elastic dipole is minus the formation energy's slope in the strain, with the atoms' chemical potentials fixed. The relaxation volume is that energy's slope in the pressure, where 1 Å³ is 6.24 meV/GPa. It's the crystal's change of volume at a fixed number of sites. An atom's listed neighbours are only its nearest, and may leave out bonds that are over about a tenth longer. A charged defect's values depend on where its electrons go, and have the Fermi level tied to the valence band's top unless they name the conduction band. Where a strain splits either edge, dipoles and slopes take its mean, while the series takes the highest valence state and the lowest conduction one. Under biaxial strain the crystal is a film on the named plane with a free face, and under uniaxial stress a bar along the named direction with free sides, both by linear elasticity. Slopes are for the printed orientation under each equivalent plane or direction. The series takes at each sign the one that lowers the energy most, as if the defect could turn. Each charge is oriented and turned by itself, so the difference of two charges' printed slopes needn't be a level's. The values hold only for the printed form and its copies under the host's symmetry. Any form on an unlike site or along an unlike bond (basal instead of along c, or the reverse) wasn't strained, though it can lie close in energy and have slopes of the other sign.", "notes": ["By the search it can also take the charge +2, at which it wasn't strained.", "In HSE06 a first series tipped the charge 0 into a form that is 0.50 eV lower even without strain, and all its values are for that form."], "host_crystal": {"space_group": "P6_3mc", "a_b_c_Å": {"HSE06": [3.073, 3.073, 10.056], "DD-r²SCAN": [3.069, 3.069, 10.048], "r²SCAN": [3.078, 3.078, 10.077]}, "volume_per_atom_Å3": {"HSE06": 10.28, "DD-r²SCAN": 10.25, "r²SCAN": 10.33}, "bulk_modulus_GPa": {"HSE06": 232, "DD-r²SCAN": 235, "r²SCAN": 227}, "elastic_constants_in_HSE06_GPa": {"C11": 528, "C12": 115, "C13": 57, "C33": 577, "C44": 171, "C66": 207}, "band_gap_eV": {"HSE06": 3.15, "DD-r²SCAN": 3.51, "r²SCAN": 2.61}, "gap_under_pressure_meV_per_GPa": {"HSE06": 2.3, "DD-r²SCAN": 3.0, "r²SCAN": 2.3, "G₀W₀": 4.4}, "dipole_to_add_per_unit_charge_for_the_conduction_band_in_HSE06_eV": [-2.6, -2.6, 6.8, 0.0, 0.0, 0.0]}, "states": [{"charge": 0, "net_spin_μB": 0, "structure_in_HSE06": {"point_group_within_0.1_Å": "3m", "in_words": "One N lies between the sites, with 4 Si at 1.84 Å and 1 Cl at 2.13 Å. One Cl lies between the sites, with 1 Si at 1.95 Å and 1 N at 2.13 Å. One Si lies between the sites, with 3 C at 1.88 Å, 1 Cl at 1.95 Å and 1 C at 2.17 Å. A site of Si, which in the perfect crystal has 4 neighbours at a mean 1.88 Å, is empty, with 3 C at 2.05 Å from its middle. A site of C, which in the perfect crystal has 4 neighbours at a mean 1.88 Å, is empty, with 3 Si at 1.98 Å from its middle.", "nearest_atoms_Å": ["Si 0.00 0.00 -1.96", "N 0.00 0.00 2.12", "Cl 0.00 0.00 -0.01", "Si 0.00 0.00 3.96", "Si 0.00 -1.80 1.71", "Si 1.56 0.90 1.71", "Si -1.56 0.90 1.71", "C -1.62 -0.94 -1.85", "C 0.00 1.87 -1.85", "C 1.62 -0.94 -1.85", "C 0.00 0.00 -4.13"]}, "Bader_charges_and_volumes_in_HSE06": "N -2.34 e and 11.6 Å³; Cl -0.91 e and 16.0 Å³; Si +2.93 e and 3.7 Å³; the perfect host's C -2.87 e and 16.3 Å³; the perfect host's Si +2.87 e and 4.3 Å³", "elastic_dipole_eV": {"HSE06": [10.1, 10.1, 50.0, 0.0, 0.0, 0.0], "DD-r²SCAN": [10.6, 10.6, 50.9, 0.0, 0.0, 0.0], "r²SCAN": [10.6, 10.6, 50.0, 0.0, 0.0, 0.0]}, "relaxation_volume_Å3": {"HSE06": 16.2, "DD-r²SCAN": 16.5, "r²SCAN": 16.9}, "slopes_of_the_formation_energy": {"meV_per_%_of_biaxial_strain": {"(0 0 1)": {"HSE06": -103, "DD-r²SCAN": -118, "r²SCAN": -124}}, "meV_per_%_of_strain_under_uniaxial_stress": {"[1 0 0], [1 1 0], [0 1 0]": {"HSE06": -41, "DD-r²SCAN": -47, "r²SCAN": -49}}}}, {"charge": -1, "net_spin_μB": 1, "structure_in_HSE06": {"point_group_within_0.04_Å": "m", "in_words": "One Cl lies between the sites, with 1 Si at 1.94 Å and 1 N at 2.15 Å. One N lies between the sites, with 3 Si at 1.76 to 1.85 Å. One Si lies between the sites, with 3 C at 1.89 to 1.90 Å and 1 Cl at 1.94 Å. A site of Si, which in the perfect crystal has 4 neighbours at a mean 1.88 Å, is empty, with 3 C at 2.03 to 2.10 Å from its middle. A site of C, which in the perfect crystal has 4 neighbours at a mean 1.88 Å, is empty, with 3 Si at 1.93 to 2.01 Å from its middle. The largest moments, in μB, are 0.22 on Si.", "nearest_atoms_Å": ["Si -1.58 -0.91 0.68", "Cl 0.03 0.01 0.10", "N 1.71 0.99 -0.83", "Si 0.86 0.49 -2.28", "Si 0.87 2.25 0.23", "Si 2.38 -0.37 0.23", "C -2.58 0.39 -0.27", "C -0.95 -2.42 -0.27", "C -0.97 -0.56 2.44"]}, "Bader_charges_and_volumes_in_HSE06": "Cl -0.94 e and 15.9 Å³; N -2.24 e and 11.3 Å³; Si +2.43 e and 5.3 Å³", "elastic_dipole_eV": {"HSE06": [37.6, 20.0, 17.1, -5.0, -8.6, 15.3], "DD-r²SCAN": [38.9, 20.6, 17.9, -5.2, -9.0, 15.8], "r²SCAN": [38.0, 20.3, 17.6, -5.1, -8.8, 15.4]}, "relaxation_volume_Å3": {"HSE06": 17.2, "DD-r²SCAN": 17.6, "r²SCAN": 17.8}, "relaxation_volume_with_the_Fermi_level_at_the_conduction_band_Å3": {"HSE06": 16.8, "DD-r²SCAN": 17.1, "r²SCAN": 17.5}, "slopes_of_the_formation_energy": {"meV_per_%_of_biaxial_strain": {"(0 0 1)": {"HSE06": -543, "DD-r²SCAN": -563, "r²SCAN": -551}}, "meV_per_%_of_strain_under_uniaxial_stress": {"[1 0 0], [1 1 0]": {"HSE06": -321, "DD-r²SCAN": -334, "r²SCAN": -327}, "[0 1 0]": {"HSE06": -2, "DD-r²SCAN": -4, "r²SCAN": -8}}}}], "levels": [{"transition": "(0/-1)", "notes": ["These charges' lowest forms are different centres, on unlike sites. So this level and its shifts hold only if the defect can move from one to the other.", "In HSE06, DD-r²SCAN and r²SCAN it lies outside the gap."], "above_the_valence_band_eV": {"HSE06": 3.43, "DD-r²SCAN": 3.6, "r²SCAN": 2.96}, "growth_of_its_distance_from_the_valence_band_meV_per_GPa": {"HSE06": 6, "DD-r²SCAN": 7, "r²SCAN": 6}, "growth_of_its_distance_from_the_conduction_band_meV_per_GPa": {"HSE06": -3, "DD-r²SCAN": -4, "r²SCAN": -4}}], "agreement_of_the_methods": "Each of the defect's volumes and slopes has 3 methods. Of the 8 that aren't close to zero, they agree on every sign, and their range is a median 4% of the largest size. They agree on the order of the charges' volumes.", "series_in_HSE06": {"hydrostatic_pressure": {"volume_change_%": [-1.5, 0.0, 1.5], "pressure_GPa": [3.6, 0.0, -3.38], "band_gap_eV": [3.153, 3.146, 3.138], "charge_0": {"change_in_formation_energy_meV": [357, 0, -350], "mean_distance_from_N_to_its_4_nearest_Si_Å": [1.834, 1.842, 1.85], "mean_distance_from_Cl_to_its_1_nearest_Si_Å": [1.945, 1.948, 1.951]}, "charge_-1": {"change_in_formation_energy_meV": [376, 0, -370], "mean_distance_from_Cl_to_its_1_nearest_Si_Å": [1.938, 1.941, 1.944], "mean_distance_from_N_to_its_3_nearest_Si_Å": [1.814, 1.82, 1.825]}, "(0/-1)_between_different_centres_above_the_valence_band_eV": [3.444, 3.425, 3.405], "notes": ["At -1.5%, 0 and +1.5%, (0/-1) lies in the conduction band, so the charge -1 isn't stable in the gap there, though the supercell holds it."]}, "biaxial_strain_on_(0 0 1)": {"strain_%": [-2.0, -1.0, 0.0, 1.0, 2.0], "stress_GPa": [-13.7, -6.58, 0.0, 6.06, 11.62], "volume_change_per_unit_strain": 1.8, "band_gap_eV": [2.986, 3.073, 3.146, 3.145, 3.042], "rise_of_the_valence_top_beyond_its_mean_slope_meV": [13, 3, 0, 64, 161], "charge_0": {"change_in_formation_energy_meV": [191, 99, 0, -107, -223], "mean_distance_from_N_to_its_4_nearest_Si_Å": [1.822, 1.832, 1.842, 1.852, 1.864], "mean_distance_from_Cl_to_its_1_nearest_Si_Å": [1.94, 1.944, 1.948, 1.952, 1.955]}, "charge_-1": {"change_in_formation_energy_meV": [1053, 535, 0, -608, -1255], "mean_distance_from_Cl_to_its_1_nearest_Si_Å": [1.933, 1.937, 1.941, 1.946, 1.952], "mean_distance_from_N_to_its_3_nearest_Si_Å": [1.815, 1.817, 1.82, 1.823, 1.827]}, "(0/-1)_between_different_centres_above_the_valence_band_eV": [4.287, 3.861, 3.425, 2.924, 2.394], "notes": ["At -2%, -1% and 0, (0/-1) lies in the conduction band, so the charge -1 isn't stable in the gap there, though the supercell holds it."]}, "uniaxial_stress_along_[1 0 0]_unless_another_is_named": {"strain_%": [-1.0, 0.0, 1.0], "stress_GPa": [-5.12, 0.0, 4.87], "volume_change_per_unit_strain": 0.71, "band_gap_eV": [3.04, 3.146, 3.069], "rise_of_the_valence_top_beyond_its_mean_slope_meV": [55, 0, 50], "charge_0": {"change_in_formation_energy_meV": [36, 0, -46], "mean_distance_from_N_to_its_4_nearest_Si_Å": [1.838, 1.842, 1.846], "mean_distance_from_Cl_to_its_1_nearest_Si_Å": [1.947, 1.948, 1.95]}, "charge_-1": {"direction": ["[0 1 0]", null, "[1 0 0]"], "change_in_formation_energy_meV": [-59, 0, -372], "mean_distance_from_Cl_to_its_1_nearest_Si_Å": [1.942, 1.941, 1.944], "mean_distance_from_N_to_its_3_nearest_Si_Å": [1.814, 1.82, 1.819]}, "(0/-1)_between_different_centres_above_the_valence_band_eV": [3.331, 3.425, 3.099], "notes": ["At -1%, 0 and +1%, (0/-1) lies in the conduction band, so the charge -1 isn't stable in the gap there, though the supercell holds it."]}}, "run_times": ["HSE06 relaxation and search for lower states of the perfect supercell, in the DFT code (400 atoms): 40 s on one H200.", "HSE06 relaxation and search for lower states, in the DFT code, 3 runs (401 atoms): 42 to 46 s each on one H100.", "HSE06 relaxations and searches for lower states under strain of the perfect supercell, in the DFT code, 3 runs (400 atoms): 72 to 78 s each on one H200.", "HSE06 relaxations and searches for lower states under strain of the perfect supercell, in the DFT code, 2 runs (400 atoms): 73 to 140 s each on one H100.", "HSE06 relaxations and searches for lower states under strain, in the DFT code, 3 runs (401 atoms): 276 to 326 s each on one H100.", "DD-r²SCAN relaxation and search for lower states of the perfect supercell, in the DFT code (400 atoms): 55 s on one H200.", "DD-r²SCAN relaxation and search for lower states, in the DFT code, 2 runs (401 atoms): 65 to 66 s each on one H100.", "r²SCAN relaxation and search for lower states of the perfect supercell, in the DFT code (400 atoms): 135 s on 16 vCPUs (AMD EPYC).", "r²SCAN relaxation and search for lower states, in the DFT code, 2 runs (401 atoms): 241 to 368 s each on 16 vCPUs (AMD EPYC 9755)."]}